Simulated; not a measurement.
{"reaction": "WO2Cl2 + SiF4 → WO2ClF + SiClF3", "what": "Exchange of ligands in the gas: Cl on W changes places with F on the Si of SiF4.", "about": "One reaction of two uncharged molecules in the gas. The first is a precursor for atomic layer or chemical vapour deposition, a fragment of one or the product of its earlier exchanges, and the other a co-reactant, etchant, by-product or radical that it may meet. Such reactions run where doses overlap, and are only analogues of those on a surface. The reaction was listed by rule, so the same pair may react faster in another way, and its molecules may never have been made. Each is taken as a monomer, though some, such as BH3 and many of Al's, dimerise. Formulas show which atoms are joined, and no multiple bonds.", "method": {"program": "PySCF 2.15.1, in Gaussian basis sets with density fitting. Elements beyond Kr have scalar-relativistic core potentials, and lighter ones no relativity.", "search": "The learned potential OrbMol-v2 searched each molecule's shapes, conformers and spins. It sought the path from random guesses with the bonds half made, and by drawing the free molecules together, and followed each saddle down on both sides. Isomers of one complex are taken to interconvert freely.", "structures": "The lowest few forms of each molecule and the lowest path's saddles were relaxed in ωB97X-D3(BJ), in def2-TZVP with def2-SVP on C and H. So were that path's intermediates, and the reactants' complex and the deepest one where the potential binds them by over 34 kJ/mol, in one whole spin. That functional also gave the harmonic vibrations (by finite differences), the dipoles, the Mayer bond orders and the Hirshfeld charges, whose free atoms are spherical, spin-restricted Hartree–Fock ones.", "energies": "Single points on those structures in def2-TZVPD, with no counterpoise correction. ωB97M-V is the main method, and each molecule has the spin that is lowest in it. Open shells are unrestricted, and so is a singlet saddle, pair's complex or molecule with a partly filled d shell, where ωB97X-D3(BJ) finds that lower. Those states were tested for stability only in that functional, from which the others start. The d⁰ molecules of Cr, Ru and Os were tested too, unless a doubt says otherwise, but are taken as open shells only where all four functionals prefer that by 8 kJ/mol or more, since exact exchange favours it. Other singlet molecules are restricted and untested. r²SCAN has no exact exchange, and usually puts barriers too low. Spin–orbit coupling is left out, but for the levels of free O, OH and halogen atoms, which are from separate first-order PBE0 runs in our DFT code.", "CCSD(T)": "On restricted Hartree–Fock orbitals with a frozen core, in def2-TZVPP, plus MP2's change on going to def2-QZVPP. It isn't extrapolated to a complete basis. Transition metals' outer s and p shells, and the d shells of Ga to Br and In to I, are correlated in these valence bases with no counterpoise correction, which overbinds their saddles and complexes (by up to 26 kJ/mol, or 39%, in a few tests in MP2).", "thermal_terms": "Ideal gases at 1 bar, of rigid rotors with unscaled harmonic vibrations, each in one conformer. The entropy of modes under about 100 cm⁻¹ is damped by Grimme's formula. All the methods share these terms.", "rates": "Transition-state theory from the free reactants over each saddle, with Eckart's tunnelling. That is in series with their meeting, as hard spheres 5 Å across, and with the products' parting, by detailed balance with such a meeting (or for a single product, with its falling apart at kT/h). They're forward rates, in the limit of high pressure, with any complex in a steady state. An error of 10 kJ/mol changes one eightfold at 300 °C. The shared entropies' error can be tenfold too, and isn't in the spread."}, "known_errors": ["Against measurements on small molecules, ωB97M-V missed three of our five marks. Its reaction enthalpies are off by 7 kJ/mol on average (8%) in 27 cases with no transition metal, which passed, and by 20 (24%) in 14 with one, which missed. Its 16 rates of abstraction are off threefold on average, which passed. Its 12 other rates are off twentyfold, and their changes between like cases by 106%, which missed. The worst are its only two of transition metals: Ti(NMe2)4 with NH3 is ten million times too slow, for no known reason, and Fe(CO)4 with H2, which changes spin, 20,000 times too fast. Its 20 activation energies are off by 7 kJ/mol (42%), which missed. In that order CCSD(T), which lacks that Ti case, is off by 6%, 16%, elevenfold, eightfold and 21%. Four more cases have no calculated rate. Nearly all the rates are of silanes and germanes, and none is of Mo, W, Ru, Rh or Ir, nor of an exchange between centres, a silylation, an addition to an oxo or a transfer of O.", "In 47 random cases with a rate, most of them small, a separate search from other random starts gave one over ten times higher in 1 (2%), by 300,000 times, and over ten times lower in 2.", "DFT refines only the potential's lowest saddle for a stage, unless that fails. "], "molecules": {"WO2Cl2": {"spin": "singlet", "reacting_bonds": ["W–Cl 2.25 Å, order 1.09"], "charges_e": ["W +0.78"], "dipole_D": 1.84, "symmetry_number": 2}, "SiF4": {"spin": "singlet", "reacting_bonds": ["Si–F 1.57 Å, order 1.20"], "charges_e": ["Si +0.69"], "dipole_D": 0.0, "symmetry_number": 12}, "WO2ClF": {"spin": "singlet", "reacting_bonds": ["W–F 1.85 Å, order 0.96"], "charges_e": ["W +0.89"], "dipole_D": 1.78, "symmetry_number": 1}, "SiClF3": {"spin": "singlet", "reacting_bonds": ["Si–Cl 2.00 Å, order 1.28"], "charges_e": ["Si +0.59"], "dipole_D": 0.63, "symmetry_number": 3}}, "reaction_enthalpy_at_298_K_kJ_mol": {"ωB97M-V": 49.3, "PW6B95-D3(BJ)": 55.1, "PBE0-D3(BJ)": 52.5, "r²SCAN-D4": 51.2, "CCSD(T)": 63.1, "range": "13.8 kJ/mol, 25% of their mean size", "signs": "agree"}, "of_which_zero_point_kJ_mol": -1.1, "reaction_entropy_at_298_K_J_mol_K": 18.6, "ωB97M-V_reaction_free_energy_at_1_bar_kJ_mol": {"100 °C": 42.3, "200 °C": 40.3, "300 °C": 38.2, "400 °C": 36.2}, "paths": [{"whole_spin": "singlet", "tries": 192, "path": "The lowest found. A lower one may exist.", "stages": [{"saddle_between": "the reactants' complex and the products' complex, by descents in DFT", "imaginary_mode_cm-1": "61i", "enthalpy_over_the_free_reactants_at_298_K_kJ_mol": {"ωB97M-V": 97.3, "PW6B95-D3(BJ)": 98.5, "PBE0-D3(BJ)": 102.2, "r²SCAN-D4": 97.3, "CCSD(T)": 109.6, "range": "12.3 kJ/mol, 12% of their mean size", "signs": "agree"}, "of_which_zero_point_kJ_mol": 2.0, "entropy_at_298_K_J_mol_K": -165.1, "parting": ["W–Cl 2.42 Å, order 0.63", "Si–F 1.75 Å, order 0.73"], "forming": ["W–F 2.19 Å, order 0.29", "Si–Cl 2.31 Å, order 0.67"], "charge_on_the_first_reactants_atoms_e": 0.14, "structure_Å": "W 0.00 0.00 0.00; Cl 0.77 -1.46 -1.77; Cl -1.91 0.65 1.02; O 0.72 -0.96 1.18; O 0.98 1.36 -0.13; F -0.17 0.83 -3.78; Si -0.72 -0.56 -3.30; F -0.02 -1.58 -4.30; F -2.22 -0.91 -3.66; F -1.28 0.09 -1.77"}]}], "rates": {"°C": [100, 200, 300, 400], "log10_rate_constant_cm3_per_molecule_and_s": {"ωB97M-V": [-28.8, -25.8, -23.8, -22.4], "PW6B95-D3(BJ)": [-28.9, -25.9, -23.9, -22.5], "PBE0-D3(BJ)": [-29.4, -26.3, -24.3, -22.8], "r²SCAN-D4": [-28.8, -25.8, -23.8, -22.4], "CCSD(T)": [-30.5, -27.1, -24.9, -23.4], "range": [1.7, 1.3, 1.1, 1.0]}, "ωB97M-V_log10_chance_per_collision": [-19.2, -16.2, -14.3, -12.9], "ωB97M-V_limited_at_300_°C_by": "a saddle", "ωB97M-V_tunnelling_factor_at_the_highest_saddle": [1.0, 1.0, 1.0, 1.0]}, "run_times": ["search over shapes, conformers and spins, with the learned potential OrbMol-v2, 4 runs (5 atoms): 15 to 21 s each on 4 vCPUs (AMD EPYC, Intel Xeon).", "ωB97X-D3(BJ) relaxations and vibrations, and single points in four functionals, in PySCF, 4 runs (5 atoms): 58 to 203 s each on 8 vCPUs (AMD EPYC).", "search for a reaction's path, with the learned potential OrbMol-v2, 2 runs (10 atoms): 115 to 495 s each on 16 vCPUs (AMD EPYC, Intel Xeon).", "ωB97X-D3(BJ) saddle search and vibrations, and single points in four functionals, in PySCF (10 atoms): 3,602 s on 16 vCPUs (Intel Xeon).", "CCSD(T) in a triple-zeta basis, and MP2 in that and a quadruple-zeta one, in PySCF (10 atoms): 3,381 s on 32 vCPUs (AMD EPYC).", "CCSD(T) in a triple-zeta basis, and MP2 in that and a quadruple-zeta one, in PySCF, 4 runs (5 atoms): 86 to 340 s each on 8 vCPUs (AMD EPYC)."]}